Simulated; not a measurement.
{"material": "P6₃/mmc Cr₂AlC(0001) on P-3m1 BaMg₂Sb₂(0001)", "family": "metals on semiconductors and insulators", "design": {"substrate": "BaMg2Sb2", "film": "Cr2AlC", "fit": 1}, "method": "One abrupt interface between two stoichiometric slabs in vacuum, at 0 K, with the film strained to the substrate. Indices are on the axes of each space group's standard setting. Each crystal was relaxed beforehand in r²SCAN+rVV10 in VASP. The learned potential PET-MAD ranked its faces and endings, and with D3 chose the arrangement, and but for magnetic metals and some other magnets set the film's thinning and inner displacements and each slab's far face, which DFT holds as they are. r²SCAN+rVV10 in our DFT code (PAW, 480 eV, dipole correction) relaxed up to 6 Å on each side of the interface, and the same atoms of each slab alone, for up to three pairs of endings. The values are those of the pair with the highest work of separation less the cost of its two cuts, which is the potential's less what the bare slabs gain in DFT. Band edges are those of the unstrained bulk crystals in HSE06, plus any spin–orbit shift from r²SCAN in VASP, lined up by the atoms' potentials in each slab's middle, and followed to the interface along any field there.", "check_against_measurements": {"summary": "The barriers were compared with published measurements on 249 pairs, whatever face was measured and with a pair's two barriers related by its measured gap, and were 0.45 eV off for electrons and 0.53 for holes (root mean square), with the largest misses on wide gaps. Their differences between two substrates under one metal beat predicting none, though for electrons only narrowly without the gaps of over 5 eV, but those between two metals on one substrate didn't: they were 0.44 eV off against 0.38, though 70% of those measured at 0.2 eV or more had the right sign. The works were compared with those of 62 pairs, mostly from liquid drops on ceramics or glass and then raised by 28% (the median by which the solid metals' calculated surface energies exceed their liquids' measured surface tensions), and were 0.76 J/m² too high on average, most of all on nitrides, SiC and diamond, and their differences were worse than predicting none (1.04 against 0.54 J/m²). The dipole is unchecked. Where two metals' barriers were calculated to differ by 0.65 eV or more, the measured difference was typically a third of that, so a ranking of metals is the calculation's, and may not hold in real contacts. The 25 electron barriers that were calculated at 0.6 eV or less, with 1.5 eV or more for holes, were 0.5 eV too low on average. About a fifth of the library was added after this comparison: most of its magnets, ordered alloys and semimetals, every crystal of over 24 atoms, and those with Pr, Nd or a noble gas. Eleven electron barriers with those metals, seven of them Cr's, were then 0.77 eV off, or 0.43 without Cr on BN, which was 2.2 eV too low. Three more were stopped unfinished.", "properties": {"electron barrier": {"bar": "missed, with an error in a change of substrate of 0.63 eV, against a bar of 0.40 and 1.31 for predicting no change", "least_change_taken_as_resolved": "0.65 eV"}, "hole barrier": {"bar": "missed, with an error in a change of substrate of 0.80 eV, against a bar of 0.40 and 1.71 for predicting no change", "least_change_taken_as_resolved": "0.8 eV"}}, "failed": {"a barrier's change between two metals on one substrate": "an error of 0.44 eV, against a bar of 0.40 and 0.38 for predicting no change", "work of separation": "an error in a change of 1.04 J/m², against a bar of 0.45 and 0.54 for predicting no change"}}, "known_limit": "Against measurements of liquid metals on crystals with a gap, this method's works of separation did worse than predicting no change. They are those of ideal, clean faces, and can be many times the measured ones, above all on diamond, SiC and nitrides.", "warnings": ["Cr₂AlC is taken to have no magnetic order, and so has no spin here, whether or not r²SCAN would give it a moment.", "Nothing tests how far the two crystals would react in time, or whether this interface could be grown. Other faces, endings or oxygen contents can give very different values."], "substrate": {"formula": "BaMg2Sb2", "space_group": "P-3m1", "lattice_lengths_A": [4.776, 4.776, 8.149], "face": "(0001)", "cells_in_the_ending": 1, "outer_planes_before_relaxing": "Mg, Sb at 0.9 Å", "on_the_relaxed_bare_face": "each element's outermost atom lies at a depth of 0.0 Å for Mg, 0.5 Å for Sb and 2.8 Å for Ba", "hse06_gap_eV": 1.17, "r2scan_rvv10_gap_without_spin_orbit_coupling_eV": 1.16, "spin_orbit_coupling_included": true, "bare_ionisation_energy_eV": 4.18, "bare_electron_affinity_eV": 3.02}, "film": {"formula": "Cr2AlC", "space_group": "P6_3/mmc", "lattice_lengths_A": [2.824, 2.824, 12.603], "face": "(0001)", "cells_in_the_ending": 1, "outer_planes_before_relaxing": "Cr, C at 1.1 Å, Cr at 2.1 Å", "on_the_relaxed_bare_face": "each element's outermost atom lies at a depth of 0.0 Å for Cr, 1.0 Å for C and 4.3 Å for Al", "note": "The lattice lengths are the unstrained crystal's, and the bare levels the strained film's.", "bare_work_function_eV": 4.79}, "fit": "3 cells of Cr₂AlC(0001) on 1 of BaMg₂Sb₂(0001), with [01-10] along [11-20], in 19.8 Å² and 39 atoms; the film is strained by −2.4% and −2.4% in the plane and +1.1% along its normal", "values": {"electron_barrier_eV": 0.15, "hole_barrier_eV": 1.02, "work_of_separation_J_per_m2": 2.4, "shortest_distance_across_A": 2.72, "interface_dipole_eV": 1.63}, "standard_errors": {}, "definitions": {"electron_barrier_eV": "The substrate's conduction edge less the Fermi level.", "hole_barrier_eV": "The Fermi level less the substrate's valence edge.", "work_of_separation_J_per_m2": "The energy to part the interface into two relaxed slabs, with the film still strained.", "shortest_distance_across_A": "The shortest distance between an atom of the substrate and one of the film.", "interface_dipole_eV": "How far joining raises the film's levels against the substrate's, from where a common vacuum level puts them."}, "search": ["the learned potential PET-MAD, with D3's dispersion, relaxed 32 placings of 2 pairs of endings, and has a work of separation of 2.18 J/m² for this one", "BaMg₂Sb₂ ends, before relaxing and in one cell of its face, in Mg, Sb at 0.9 Å", "Cr₂AlC ends, before relaxing and in one cell of its face, in Cr, C at 1.1 Å, Cr at 2.1 Å"], "other_endings": ["in the same DFT with Cr₂AlC ending in Al, Cr at 2.1 Å, which ranks 1.45 J/m² behind: electron barrier 0.43 eV, hole barrier 0.73 eV, dipole +1.00 eV and work of separation 0.90 J/m², with a bare work function of 4.45 eV for Cr₂AlC and Al–Mg nearest across (its joined cell's furthest atom, of Mg, moved 0.25 Å)"], "bonding": "shortest distance across 2.72 Å (Cr–Mg, the film's atom first); contacts within 1.17 times their covalent radii and 0.7 Å of both atoms' shortest: Cr–Mg 15.2 per nm² at 2.72–2.73 Å, Cr–Sb 15.2 per nm² at 2.80 Å", "structure": {"cell_A": [[4.776, 0.0, 0.0], [-2.388, 4.136, 0.0], [0.0, 0.0, 48.0]], "symbols": "Mg Sb Ba Sb Mg Mg Sb Ba Sb Mg Mg Sb Ba Sb Mg Al Cr C Cr Al Cr C Cr Al Cr C Cr Al Cr C Cr Al Cr C Cr Al Cr C Cr", "substrate_atoms": 15, "positions_from_the_learned_potential_A": [[2.38, 1.38, 6.72], [-0.0, 2.76, 7.25], [0.0, 0.0, 9.56], [2.39, 1.38, 11.74], [0.0, 2.76, 12.62], [2.39, 1.38, 14.63], [0.0, 2.76, 15.51], [0.0, 0.0, 17.7], [2.39, 1.38, 19.89], [0.0, 2.76, 20.76], [2.39, 1.38, 22.78], [0.0, 2.76, 23.66], [2.38, 4.13, 25.76], [2.38, 1.36, 28.16], [-0.0, 2.74, 28.34], [2.39, 4.11, 41.28], [3.98, 1.35, 39.1], [0.79, 1.36, 38.02], [2.38, 4.11, 36.91], [3.98, 1.36, 34.81], [2.39, 4.12, 32.71], [0.79, 1.37, 31.61], [3.94, 1.35, 30.52], [2.39, 1.36, 41.28], [1.59, 2.73, 39.1], [3.18, 2.73, 38.02], [2.38, 1.35, 36.91], [1.59, 2.74, 34.81], [2.39, 1.36, 32.72], [-1.58, 2.74, 31.61], [1.62, 2.71, 30.52], [0.0, 2.73, 41.28], [-0.8, 4.11, 39.1], [0.79, 4.11, 38.02], [-0.0, 2.73, 36.91], [-0.8, 4.11, 34.81], [0.0, 2.74, 32.71], [0.79, 4.11, 31.61], [1.6, 0.02, 30.52]], "relaxed_positions_A": [[2.38, 1.38, 6.72], [-0.0, 2.76, 7.25], [0.0, 0.0, 9.56], [2.39, 1.38, 11.74], [0.0, 2.76, 12.62], [2.39, 1.38, 14.63], [0.0, 2.76, 15.51], [0.0, 0.0, 17.7], [2.39, 1.38, 19.89], [0.0, 2.76, 20.76], [2.39, 1.38, 22.78], [0.0, 2.76, 23.66], [2.39, 4.13, 25.82], [2.39, 1.36, 28.21], [0.0, 2.74, 28.35], [2.39, 4.12, 41.27], [3.98, 1.36, 39.08], [0.79, 1.36, 38.0], [2.39, 4.12, 36.9], [3.98, 1.36, 34.8], [2.39, 4.12, 32.7], [0.78, 1.37, 31.6], [3.93, 1.36, 30.54], [2.39, 1.36, 41.27], [1.59, 2.74, 39.08], [3.18, 2.74, 38.0], [2.39, 1.36, 36.9], [1.59, 2.74, 34.8], [2.39, 1.37, 32.71], [-1.58, 2.75, 31.61], [1.62, 2.71, 30.54], [0.0, 2.74, 41.27], [-0.8, 4.12, 39.08], [0.79, 4.12, 38.0], [-0.0, 2.74, 36.9], [-0.8, 4.12, 34.8], [0.0, 2.74, 32.71], [0.79, 4.11, 31.6], [1.61, 0.02, 30.54]], "largest_force_eV_per_A": 0.049}, "run_times": ["structure search with the learned potential PET-MAD and D3 (39 atoms): 74 s on 16 vCPUs (AMD EPYC).", "r²SCAN+rVV10 potentials and edges of a bulk crystal in our DFT code (5 atoms): 6 s on 16 vCPUs (AMD EPYC).", "HSE06 band edges of a bulk crystal in our DFT code (5 atoms): 8 s on 16 vCPUs (AMD EPYC).", "r²SCAN+rVV10 relaxation of a slab in our DFT code, 5 runs (15 to 39 atoms): 19 to 86 s each on 16 vCPUs (Intel Xeon).", "r²SCAN+rVV10 single point of a slab in our DFT code, 5 runs (15 to 39 atoms): 24 to 146 s each on 16 vCPUs (Intel Xeon)."]}